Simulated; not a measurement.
{"formula": "Zr5InSb2", "space_group": "I4/mcm", "property": "plasma frequency and Fermi velocity", "method": {"name": "r²SCAN", "program": "The DFT code and BoltzTraP2 26.3.1", "known_error": "In our tests on 28 metals, its plasma frequencies missed the measured ones by 13% in the median and were mostly too high, most of all in the magnets Fe and FeSn, at 1.7 and 2.6 times the measured."}, "notes": ["BoltzTraP2 interpolated the bands from 1170 irreducible k-points. The sums over the Fermi surface are at 300 K, without spin–orbit coupling. The plasma frequency is Drude's, unscreened. All electrons are taken to have one mean free path λ, which isn't calculated. Correlations that make electrons heavier are left out."], "structure": {"cell": {"a": 11.234, "c": 5.658}, "sites": [["Zr", "4b", 0, 0.5, 0.25], ["Zr", "16k", 0.0778, 0.2226, 0], ["In", "4a", 0, 0, 0.25], ["Sb", "8h", 0.1632, 0.6632, 0]], "relaxed_in": "r²SCAN", "starting_structure": "a guess, made by putting other elements into another crystal's structure, and relaxing or resizing it with learned potentials"}, "values": {"plasma_frequency_eV": 2.6, "rms_fermi_velocity_1e5_m_per_s": 3.19, "resistivity_times_mean_free_path_1e-16_ohm_m2": 25.7, "lowest_plasma_frequency_eV": 1.69, "highest_plasma_frequency_eV": 3.81, "resistivity_times_mean_free_path_along_best_axis_1e-16_ohm_m2": 13.1, "resistivity_times_mean_free_path_along_worst_axis_1e-16_ohm_m2": 49.1}, "ground_state": {"method": "r²SCAN", "program": "dft", "energy_above_hull_meV_per_atom": 0, "magnetic_order": "none"}, "notes_on_the_results": {"notes": ["The plasma frequency is 1.69 eV in the ab plane and 3.81 along c, with a root mean square of 2.60. On their own k-mesh, these sums have 0.57 states per eV and atom at the Fermi level.", "The resistivity times λ is 49.1 × 10⁻¹⁶ Ω m² in the ab plane and 13.1 along c, with a harmonic mean of 25.7."]}, "run_times": {"this_property": ["r²SCAN single point with band energies, 9 runs (16 atoms, 160 k-points): from 10 s (bands at 36 k-points) to 87 s (bands at 1,170 k-points) on 16 vCPUs (AMD EPYC), summing to 5.7 min.", "BoltzTraP2, band interpolation and Boltzmann transport, 5 runs (16 atoms): from 4 s (9 bands, 36 irreducible k-points) to 17 s (10 bands, 1,170 irreducible k-points) on 4 vCPUs (AMD EPYC), summing to 34 s.", "Together these used 93 vCPU-minutes."]}}